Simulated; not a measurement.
{"formula": "LaCrTe3", "space_group": "Pnma", "property": "Bader charges", "method": {"name": "r²SCAN+rVV10, with Bader's analysis of the density", "program": "our DFT code", "known_error": "In our tests on over 100 crystals, our DFT code's and VASP's mean charges of an element differed by 0.01 e in the median, and by about 0.3 e at most, in perchlorates, where our DFT code's match a calculation with all the electrons."}, "notes": ["Sites are numbered by element in the order of the structure's list, and are given only where an element's atoms differ by 0.05 e or more.", "A Bader charge is not an oxidation state: in a salt it's usually smaller, and in an alloy it also counts how the atoms share the space.", "Our own script averages the atoms' charges, and gives any maximum of the density on a bond between two like atoms of a non-metal or metalloid to those atoms.", "The values leave out spin–orbit coupling.", "The remaining notes are on the crystal's structure and ground state.", "The ground state's band edges weren't searched for again with spin–orbit coupling, so its gap with that may be too wide. The ground state's two gaps alone don't show whether spin–orbit coupling has inverted the bands.", "r²SCAN+rVV10 can choose the wrong magnetic order, or give one to a crystal that really has none."], "caution": "The crystal's structure or ground state is in some doubt; see the notes after the results.", "values": {"mean_charges_e": {"La": 1.71, "Cr": 1.0, "Te": -0.9}, "charges_of_unlike_sites_e": {"Te1": -1.01, "Te2": -0.89, "Te3": -0.81}, "mean_basin_volumes_Å3": {"La": 22.8, "Cr": 12.4, "Te": 34.8}}, "structure": {"cell": {"a": 8.817, "b": 4.276, "c": 14.819}, "sites": [["La", "4c", 0.1004, 0.25, 0.1713], ["Cr", "4c", 0.338, 0.25, 0.9494], ["Te", "4c", 0.1866, 0.25, 0.7888], ["Te", "4c", 0.345, 0.25, 0.503], ["Te", "4c", 0.4886, 0.25, 0.1086]], "relaxed_in": "r²SCAN+rVV10", "starting_structure": "a guess, made by putting other elements into another crystal's structure, and relaxing or resizing it with learned potentials"}, "ground_state": {"method": "r²SCAN+rVV10", "program": "our DFT code", "energy_above_hull_meV_per_atom": 0, "magnetic_order": "antiferromagnetic"}, "notes_on_the_results": {"notes": ["The remaining notes are on the crystal's structure and ground state.", "Calculated moments can open a gap as narrow as this crystal's in one that is really a metal, as r²SCAN's do in TaSe₂, though a real gap may also be wider."]}, "run_times": {"this_property": ["Our DFT code, r²SCAN+rVV10 single point with Bader charges (40 atoms, 96 k-points, spin-polarised): 8.9 min on 16 vCPUs (AMD EPYC)."]}}